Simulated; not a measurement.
{"material": "R32 Ni₃Se₂(01-12) on R-3m SrZrN₂(10-14)", "family": "metals on semiconductors and insulators", "design": {"substrate": "SrZrN2", "film": "Ni3Se2", "fit": 1}, "method": "One abrupt interface between two stoichiometric slabs in vacuum, at 0 K, with the film strained to the substrate. Indices are on the axes of each space group's standard setting. Each crystal was relaxed beforehand in r²SCAN+rVV10 in VASP. The learned potential PET-MAD ranked its faces and endings, and with D3 chose the arrangement, and but for magnetic metals and some other magnets set the film's thinning and inner displacements and each slab's far face, which DFT holds as they are. r²SCAN+rVV10 in our DFT code (PAW, 480 eV, dipole correction) relaxed up to 6 Å on each side of the interface, and the same atoms of each slab alone, for up to three pairs of endings. The values are those of the pair with the highest work of separation less the cost of its two cuts, which is the potential's less what the bare slabs gain in DFT. Band edges are those of the unstrained bulk crystals in HSE06, plus any spin–orbit shift from r²SCAN in VASP, lined up by the atoms' potentials in each slab's middle, and followed to the interface along any field there.", "check_against_measurements": {"summary": "The barriers were compared with published measurements on 249 pairs, whatever face was measured and with a pair's two barriers related by its measured gap, and were 0.45 eV off for electrons and 0.53 for holes (root mean square), with the largest misses on wide gaps. Their differences between two substrates under one metal beat predicting none, though for electrons only narrowly without the gaps of over 5 eV, but those between two metals on one substrate didn't: they were 0.44 eV off against 0.38, though 70% of those measured at 0.2 eV or more had the right sign. The works were compared with those of 62 pairs, mostly from liquid drops on ceramics or glass and then raised by 28% (the median by which the solid metals' calculated surface energies exceed their liquids' measured surface tensions), and were 0.76 J/m² too high on average, most of all on nitrides, SiC and diamond, and their differences were worse than predicting none (1.04 against 0.54 J/m²). The dipole is unchecked. Where two metals' barriers were calculated to differ by 0.65 eV or more, the measured difference was typically a third of that, so a ranking of metals is the calculation's, and may not hold in real contacts. The 25 electron barriers that were calculated at 0.6 eV or less, with 1.5 eV or more for holes, were 0.5 eV too low on average. About a fifth of the library was added after this comparison: most of its magnets, ordered alloys and semimetals, every crystal of over 24 atoms, and those with Pr, Nd or a noble gas. Eleven electron barriers with those metals, seven of them Cr's, were then 0.77 eV off, or 0.43 without Cr on BN, which was 2.2 eV too low. Three more were stopped unfinished.", "properties": {"electron barrier": {"bar": "missed, with an error in a change of substrate of 0.63 eV, against a bar of 0.40 and 1.31 for predicting no change", "least_change_taken_as_resolved": "0.65 eV"}, "hole barrier": {"bar": "missed, with an error in a change of substrate of 0.80 eV, against a bar of 0.40 and 1.71 for predicting no change", "least_change_taken_as_resolved": "0.8 eV"}}, "failed": {"a barrier's change between two metals on one substrate": "an error of 0.44 eV, against a bar of 0.40 and 0.38 for predicting no change", "work of separation": "an error in a change of 1.04 J/m², against a bar of 0.45 and 0.54 for predicting no change"}}, "known_limit": "Against measurements of liquid metals on crystals with a gap, this method's works of separation did worse than predicting no change. They are those of ideal, clean faces, and can be many times the measured ones, above all on diamond, SiC and nitrides. Our DFT code often warns that a k-mesh, which is shifted off Γ, lacks the crystal's symmetry. For 107 bulk crystals with that warning, the HSE06 gaps were within 0.1 eV of VASP's. Its effect on the slabs is untested.", "warnings": ["Nothing tests how far the two crystals would react in time, or whether this interface could be grown. Other faces, endings or oxygen contents can give very different values."], "caution": "Some of these results are doubtful; see the notes after them.", "substrate": {"formula": "SrZrN2", "space_group": "R-3m", "lattice_lengths_A": [3.37, 3.37, 17.731], "face": "(10-14)", "cells_in_the_ending": 1, "outer_planes_before_relaxing": "SrZrN, N at 0.3 Å, SrZrN at 2.5 Å, N at 2.8 Å", "on_the_relaxed_bare_face": "each element's outermost atom lies at a depth of 0.0 Å for Sr, 0.2 Å for N and 0.4 Å for Zr", "hse06_gap_eV": 1.15, "r2scan_rvv10_gap_without_spin_orbit_coupling_eV": 0.6, "spin_orbit_coupling_included": true, "bare_ionisation_energy_eV": 3.5, "bare_electron_affinity_eV": 2.35}, "film": {"formula": "Ni3Se2", "space_group": "R32", "lattice_lengths_A": [5.96, 5.96, 7.173], "face": "(01-12)", "cells_in_the_ending": 1, "outer_planes_before_relaxing": "Se, Ni at 0.8 Å, Ni at 1.5 Å, Ni at 2.3 Å (the cut goes through a plane of Se₂, and leaves it partly filled, with Se)", "on_the_relaxed_bare_face": "each element's outermost atom lies at a depth of 0.0 Å for Se and 0.8 Å for Ni", "note": "The lattice lengths are the unstrained crystal's, and the bare levels the strained film's.", "bare_work_function_eV": 4.89}, "fit": "3 cells of Ni₃Se₂(01-12) on 3 of SrZrN₂(10-14), with [2-201] along [20-2-1], in 71.5 Å² and 180 atoms; the film is strained by −1.6% and −2.9% in the plane and +2.3% along its normal", "values": {"electron_barrier_eV": 0.82, "hole_barrier_eV": 0.33, "work_of_separation_J_per_m2": 0.55, "shortest_distance_across_A": 2.89, "interface_dipole_eV": 1.72}, "standard_errors": {"electron_barrier_eV": 0.2, "hole_barrier_eV": 0.2, "interface_dipole_eV": 0.2}, "definitions": {"electron_barrier_eV": "The substrate's conduction edge less the Fermi level.", "hole_barrier_eV": "The Fermi level less the substrate's valence edge.", "work_of_separation_J_per_m2": "The energy to part the interface into two relaxed slabs, with the film still strained.", "shortest_distance_across_A": "The shortest distance between an atom of the substrate and one of the film.", "interface_dipole_eV": "How far joining raises the film's levels against the substrate's, from where a common vacuum level puts them.", "standard_errors": "Rough allowances for tied endings, a field in a slab, charge in r²SCAN's bands or a semimetal's gap on the k-mesh. They aren't statistical, and leave out the method's own error."}, "search": ["the learned potential PET-MAD, with D3's dispersion, relaxed 32 placings, and has a work of separation of 0.79 J/m² for this one", "SrZrN₂ ends, before relaxing and in one cell of its face, in SrZrN, N at 0.3 Å, SrZrN at 2.5 Å, N at 2.8 Å", "Ni₃Se₂ ends, before relaxing and in one cell of its face, in Se, Ni at 0.8 Å, Ni at 1.5 Å, Ni at 2.3 Å (the cut goes through a plane of Se₂, and leaves it partly filled, with Se)", "Ni₃Se₂ is chiral, and the search may have laid it in either hand"], "other_endings": [], "bonding": "shortest distance across 2.89 Å (Se–N, the film's atom first); contacts within 1.17 times their covalent radii and 0.7 Å of both atoms' shortest: Se–Sr 5.6 per nm² at 3.12–3.48 Å, Se–Zr 1.4 per nm² at 3.36 Å, Ni–Sr 1.4 per nm² at 3.42 Å", "structure": {"cell_A": [[0.0, 7.076, 0.0], [-10.109, 0.0, 0.0], [0.0, 0.0, 50.4]], "symbols": "N Sr Zr N N Sr Zr N N Sr Zr N N Sr Zr N N Sr Zr N N Sr Zr N N Sr Zr N N Sr Zr N N Sr Zr N N Sr Zr N N Sr Zr N N Sr Zr N N Sr Zr N N Sr Zr N N Sr Zr N N Sr Zr N N Sr Zr N N Sr Zr N N Sr Zr N N Sr Zr N N Sr Zr N N Sr Zr N N Sr Zr N N Sr Zr N N Sr Zr N N Sr Zr N N Sr Zr N N Sr Zr N N Sr Zr N N Sr Zr N Se Ni Ni Ni Se Se Ni Ni Ni Se Se Ni Ni Ni Se Se Ni Ni Ni Se Se Ni Ni Ni Se Se Ni Ni Ni Se Se Ni Ni Ni Se Se Ni Ni Ni Se Se Ni Ni Ni Se Se Ni Ni Ni Se Se Ni Ni Ni Se Se Ni Ni Ni Se", "substrate_atoms": 120, "positions_from_the_learned_potential_A": [[-3.38, 1.75, 6.84], [-5.05, 6.74, 6.62], [-5.05, 3.19, 7.05], [-3.38, 4.77, 7.06], [-5.06, 3.31, 9.13], [-3.37, 1.27, 9.29], [-3.37, 4.92, 9.25], [-5.06, 6.38, 9.41], [-3.37, 4.93, 11.54], [-5.05, 2.92, 11.71], [-5.05, 6.46, 11.71], [-3.37, 0.91, 11.87], [-5.05, 6.54, 13.98], [-3.37, 4.52, 14.14], [-3.37, 0.99, 14.14], [-5.05, 2.51, 14.3], [-3.37, 1.07, 16.42], [-5.05, 6.13, 16.58], [-5.05, 2.59, 16.58], [-3.37, 4.11, 16.74], [-5.05, 2.67, 18.86], [-3.37, 0.66, 19.02], [-3.37, 4.2, 19.02], [-5.05, 5.72, 19.18], [-3.37, 4.28, 21.29], [-5.05, 2.26, 21.46], [-5.05, 5.8, 21.46], [-3.37, 0.25, 21.62], [-5.05, 5.88, 23.73], [-3.37, 3.87, 23.89], [-3.37, 0.33, 23.89], [-5.05, 1.85, 24.05], [-3.36, 0.4, 26.13], [-5.04, 5.52, 26.35], [-5.07, 1.86, 26.36], [-3.35, 3.46, 26.47], [-5.06, 2.01, 28.49], [-6.77, 0.02, 29.12], [-6.71, 3.56, 28.59], [-5.06, 4.98, 28.76], [-0.01, 1.75, 6.84], [-1.68, 6.74, 6.62], [-1.68, 3.19, 7.05], [-0.01, 4.77, 7.06], [-1.69, 3.31, 9.13], [-10.11, 1.27, 9.29], [-0.0, 4.92, 9.25], [-1.69, 6.38, 9.41], [-0.0, 4.93, 11.54], [-1.68, 2.92, 11.71], [-1.68, 6.46, 11.71], [-0.0, 0.91, 11.87], [-1.68, 6.54, 13.98], [-0.0, 4.52, 14.14], [-0.0, 0.99, 14.14], [-1.68, 2.51, 14.3], [-0.0, 1.07, 16.42], [-1.68, 6.13, 16.58], [-1.68, 2.59, 16.58], [-0.0, 4.11, 16.74], [-1.68, 2.67, 18.86], [-0.0, 0.66, 19.02], [-0.0, 4.2, 19.02], [-1.68, 5.72, 19.18], [-0.0, 4.28, 21.29], [-1.68, 2.26, 21.46], [-1.68, 5.8, 21.46], [-0.0, 0.25, 21.62], [-1.68, 5.88, 23.73], [-0.0, 3.87, 23.89], [-0.0, 0.33, 23.89], [-1.68, 1.85, 24.05], [-0.0, 0.4, 26.12], [-1.66, 5.52, 26.34], [-1.68, 1.85, 26.38], [-10.09, 3.44, 26.48], [-1.7, 1.98, 28.55], [-3.42, 0.03, 29.16], [-3.36, 3.56, 28.56], [-1.66, 4.97, 28.71], [-6.75, 1.75, 6.84], [-8.42, 6.74, 6.62], [-8.42, 3.19, 7.05], [-6.75, 4.77, 7.06], [-8.43, 3.31, 9.13], [-6.74, 1.27, 9.29], [-6.74, 4.92, 9.25], [-8.43, 6.38, 9.41], [-6.74, 4.93, 11.54], [-8.42, 2.92, 11.71], [-8.42, 6.46, 11.71], [-6.74, 0.91, 11.87], [-8.42, 6.54, 13.98], [-6.74, 4.52, 14.14], [-6.74, 0.99, 14.14], [-8.42, 2.51, 14.3], [-6.74, 1.07, 16.42], [-8.42, 6.13, 16.58], [-8.42, 2.59, 16.58], [-6.74, 4.11, 16.74], [-8.42, 2.67, 18.86], [-6.74, 0.66, 19.02], [-6.74, 4.2, 19.02], [-8.42, 5.72, 19.18], [-6.74, 4.28, 21.29], [-8.42, 2.26, 21.46], [-8.42, 5.8, 21.46], [-6.74, 0.25, 21.62], [-8.42, 5.88, 23.73], [-6.74, 3.87, 23.89], [-6.74, 0.33, 23.89], [-8.42, 1.85, 24.05], [-6.73, 0.39, 26.13], [-8.43, 5.52, 26.36], [-8.45, 1.87, 26.38], [-6.73, 3.46, 26.47], [-8.42, 1.96, 28.5], [-0.04, 0.03, 29.3], [-10.09, 3.58, 28.62], [-8.43, 5.01, 28.76], [-8.37, 6.46, 43.78], [-9.76, 0.97, 42.92], [-1.79, 0.17, 42.1], [-7.95, 0.12, 41.52], [-0.13, 4.33, 40.79], [-10.07, 0.69, 40.66], [-1.37, 6.08, 39.95], [-0.09, 2.53, 39.23], [-9.8, 4.89, 38.49], [-8.58, 6.71, 37.76], [-1.78, 5.48, 37.67], [-9.85, 1.38, 36.94], [-1.85, 0.22, 36.21], [-8.14, 0.22, 35.47], [-0.26, 4.45, 34.79], [-0.11, 0.78, 34.65], [-1.51, 6.23, 33.95], [-6.88, 0.22, 33.32], [-0.04, 4.85, 32.51], [-2.01, 5.66, 31.67], [-1.63, 1.74, 43.78], [-3.02, 3.33, 42.92], [-5.16, 2.53, 42.1], [-1.21, 2.48, 41.52], [-3.5, 6.69, 40.79], [-3.33, 3.05, 40.66], [-4.74, 1.36, 39.95], [-3.46, 4.88, 39.23], [-3.06, 0.18, 38.49], [-1.84, 2.0, 37.76], [-5.15, 0.76, 37.67], [-3.12, 3.74, 36.93], [-5.23, 2.59, 36.2], [-1.42, 2.58, 35.49], [-3.63, 6.82, 34.81], [-3.48, 3.16, 34.62], [-4.9, 1.54, 33.95], [-0.2, 2.57, 33.35], [-3.38, 0.2, 32.57], [-5.36, 0.92, 31.68], [-5.0, 4.1, 43.78], [-6.39, 5.69, 42.92], [-8.53, 4.89, 42.1], [-4.58, 4.83, 41.52], [-6.87, 1.97, 40.79], [-6.7, 5.41, 40.66], [-8.11, 3.72, 39.95], [-6.83, 0.17, 39.23], [-6.43, 2.53, 38.49], [-5.21, 4.36, 37.76], [-8.52, 3.12, 37.67], [-6.48, 6.1, 36.93], [-8.58, 4.94, 36.19], [-4.79, 4.94, 35.47], [-7.01, 2.1, 34.76], [-6.86, 5.49, 34.6], [-8.27, 3.86, 33.89], [-3.52, 4.98, 33.34], [-6.87, 2.48, 32.44], [-8.92, 3.13, 31.61]], "relaxed_positions_A": [[-3.38, 1.75, 6.84], [-5.05, 6.74, 6.62], [-5.05, 3.19, 7.05], [-3.38, 4.77, 7.06], [-5.06, 3.31, 9.13], [-3.37, 1.27, 9.29], [-3.37, 4.92, 9.25], [-5.06, 6.38, 9.41], [-3.37, 4.93, 11.54], [-5.05, 2.92, 11.71], [-5.05, 6.46, 11.71], [-3.37, 0.91, 11.87], [-5.05, 6.54, 13.98], [-3.37, 4.52, 14.14], [-3.37, 0.99, 14.14], [-5.05, 2.51, 14.3], [-3.37, 1.07, 16.42], [-5.05, 6.13, 16.58], [-5.05, 2.59, 16.58], [-3.37, 4.11, 16.74], [-5.05, 2.67, 18.86], [-3.37, 0.66, 19.02], [-3.37, 4.2, 19.02], [-5.05, 5.72, 19.18], [-3.37, 4.28, 21.29], [-5.05, 2.26, 21.46], [-5.05, 5.8, 21.46], [-3.37, 0.25, 21.62], [-5.05, 5.88, 23.73], [-3.37, 3.87, 23.89], [-3.37, 0.33, 23.89], [-5.05, 1.85, 24.05], [-3.37, 0.41, 26.17], [-5.06, 5.52, 26.33], [-5.07, 1.86, 26.35], [-3.37, 3.47, 26.49], [-5.06, 2.03, 28.51], [-6.77, 0.03, 29.07], [-6.73, 3.57, 28.57], [-5.08, 5.0, 28.76], [-0.01, 1.75, 6.84], [-1.68, 6.74, 6.62], [-1.68, 3.19, 7.05], [-0.01, 4.77, 7.06], [-1.69, 3.31, 9.13], [-10.11, 1.27, 9.29], [-0.0, 4.92, 9.25], [-1.69, 6.38, 9.41], [0.0, 4.93, 11.54], [-1.68, 2.92, 11.71], [-1.68, 6.46, 11.71], [0.0, 0.91, 11.87], [-1.68, 6.54, 13.98], [0.0, 4.52, 14.14], [0.0, 0.99, 14.14], [-1.68, 2.51, 14.3], [0.0, 1.07, 16.42], [-1.68, 6.13, 16.58], [-1.68, 2.59, 16.58], [0.0, 4.11, 16.74], [-1.68, 2.67, 18.86], [0.0, 0.66, 19.02], [0.0, 4.2, 19.02], [-1.68, 5.72, 19.18], [0.0, 4.28, 21.29], [-1.68, 2.26, 21.46], [-1.68, 5.8, 21.46], [0.0, 0.25, 21.62], [-1.68, 5.88, 23.73], [0.0, 3.87, 23.89], [0.0, 0.33, 23.89], [-1.68, 1.85, 24.05], [-0.01, 0.42, 26.16], [-1.68, 5.53, 26.35], [-1.69, 1.86, 26.37], [-10.11, 3.47, 26.5], [-1.7, 2.01, 28.55], [-3.42, 0.06, 29.08], [-3.4, 3.56, 28.56], [-1.7, 5.03, 28.79], [-6.75, 1.75, 6.84], [-8.42, 6.74, 6.62], [-8.42, 3.19, 7.05], [-6.75, 4.77, 7.06], [-8.43, 3.31, 9.13], [-6.74, 1.27, 9.29], [-6.74, 4.92, 9.25], [-8.43, 6.38, 9.41], [-6.74, 4.93, 11.54], [-8.42, 2.92, 11.71], [-8.42, 6.46, 11.71], [-6.74, 0.91, 11.87], [-8.42, 6.54, 13.98], [-6.74, 4.52, 14.14], [-6.74, 0.99, 14.14], [-8.42, 2.51, 14.3], [-6.74, 1.07, 16.42], [-8.42, 6.13, 16.58], [-8.42, 2.59, 16.58], [-6.74, 4.11, 16.74], [-8.42, 2.67, 18.86], [-6.74, 0.66, 19.02], [-6.74, 4.2, 19.02], [-8.42, 5.72, 19.18], [-6.74, 4.28, 21.29], [-8.42, 2.26, 21.46], [-8.42, 5.8, 21.46], [-6.74, 0.25, 21.62], [-8.42, 5.88, 23.73], [-6.74, 3.87, 23.89], [-6.74, 0.33, 23.89], [-8.42, 1.85, 24.05], [-6.74, 0.41, 26.17], [-8.44, 5.53, 26.35], [-8.44, 1.86, 26.36], [-6.75, 3.47, 26.48], [-8.45, 2.0, 28.53], [-0.03, 0.06, 29.19], [-10.09, 3.56, 28.58], [-8.45, 5.02, 28.78], [-8.31, 6.47, 43.75], [-9.71, 0.98, 42.89], [-1.74, 0.18, 42.06], [-7.9, 0.13, 41.49], [-0.08, 4.34, 40.76], [-10.02, 0.7, 40.62], [-1.32, 6.09, 39.91], [-0.04, 2.54, 39.2], [-9.75, 4.9, 38.46], [-8.53, 6.73, 37.73], [-1.72, 5.49, 37.64], [-9.8, 1.39, 36.89], [-1.79, 0.24, 36.17], [-8.1, 0.21, 35.44], [-0.19, 4.44, 34.76], [-0.07, 0.76, 34.6], [-1.46, 6.18, 33.9], [-6.85, 0.22, 33.3], [0.02, 4.82, 32.46], [-1.97, 5.55, 31.61], [-1.57, 1.75, 43.75], [-2.97, 3.34, 42.89], [-5.11, 2.54, 42.06], [-1.16, 2.49, 41.49], [-3.45, 6.7, 40.76], [-3.28, 3.06, 40.62], [-4.69, 1.37, 39.91], [-3.41, 4.9, 39.2], [-3.01, 0.19, 38.46], [-1.79, 2.01, 37.73], [-5.09, 0.78, 37.64], [-3.07, 3.75, 36.89], [-5.17, 2.6, 36.17], [-1.36, 2.57, 35.45], [-3.55, 6.8, 34.77], [-3.43, 3.15, 34.6], [-4.83, 1.48, 33.92], [-0.14, 2.55, 33.29], [-3.29, 0.15, 32.49], [-5.31, 0.87, 31.69], [-4.94, 4.11, 43.75], [-6.34, 5.7, 42.89], [-8.48, 4.9, 42.06], [-4.53, 4.85, 41.49], [-6.82, 1.98, 40.76], [-6.65, 5.42, 40.62], [-8.06, 3.73, 39.91], [-6.78, 0.18, 39.2], [-6.38, 2.55, 38.46], [-5.16, 4.37, 37.73], [-8.46, 3.13, 37.64], [-6.44, 6.11, 36.89], [-8.53, 4.95, 36.16], [-4.74, 4.93, 35.43], [-6.94, 2.09, 34.77], [-6.82, 5.48, 34.58], [-8.22, 3.82, 33.88], [-3.48, 4.94, 33.28], [-6.74, 2.49, 32.45], [-8.77, 3.12, 31.64]], "largest_force_eV_per_A": 0.058}, "notes_on_the_results": {"warnings": ["The Fermi level has reached r²SCAN's own valence band, whose carriers hold it back, so the barriers are less sure. The edges are read just behind the relaxed atoms."]}, "run_times": ["structure search with the learned potential PET-MAD and D3 (180 atoms): 247 s on 16 vCPUs (AMD EPYC).", "r²SCAN+rVV10 potentials and edges of a bulk crystal in our DFT code (4 atoms): 5 s on 16 vCPUs (AMD EPYC).", "HSE06 band edges of a bulk crystal in our DFT code (4 atoms): 13 s on 16 vCPUs (AMD EPYC).", "r²SCAN+rVV10 relaxation of a slab in our DFT code, 3 runs (60 to 180 atoms): 51 to 885 s each on 16 vCPUs (AMD EPYC).", "r²SCAN+rVV10 single point of a slab in our DFT code (180 atoms): 1,860 s on 60 vCPUs (AMD EPYC).", "r²SCAN+rVV10 single point of a slab in our DFT code, 2 runs (60 to 120 atoms): 114 to 175 s each on 16 vCPUs (AMD EPYC)."]}